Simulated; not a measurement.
{"series": "Selective deposition: TiI₄ [titanium tetraiodide] on a layer of each inhibitor on bare TiN(100)", "what_changes": "the inhibitor", "about": "These values are gathered from the members' own records, and the series may have further members that aren't given here. A pair of members is compared in the methods that have both. The methods disagree on it if two put it in opposite orders, each by more than any stated margin, and it's otherwise too close to tell if one is within that margin. Signs are counted likewise. A percentage is null where the mean size is within the margin. Agreement between methods doesn't show that they're right.", "quantities": [{"quantity": "the whole precursor's adsorption energy on the full layer, in eV", "methods_and_checks": ["Plane-wave PAW DFT on slabs in the DFT code. Learned potentials proposed the structures, r²SCAN+rVV10 converged them, and any other method is a single point on those. Energies have no zero-point terms. Each member has the fastest of its searched reactions, by transition-state theory at 250 °C and 10 Pa, so the sort can change along the series. A product can fall back until its by-product leaves, or until a further step uses it up, which is assumed to take a second. An H atom that splits off an arriving molecule on a metal is assumed not to return. The layer is one packing in a small periodic cell, on an ideal slab, and a missing molecule repeats in every cell. A real layer has a range of gaps, and boundaries and dirt, and can spread aside to make room. A co-reactant can also change it, as by hydrolysing a silane's remaining ligands. So these numbers don't say whether a real film grows. No barrier in a layer has been checked against a measurement. Forty cases on layers were searched again, from another seed and with twice the effort. In r²SCAN+rVV10, 76 bound states moved by 0.06 eV on average (5% of the binding), and three were lower by 0.2 to 0.9 eV. 126 reactions' tops moved by 0.15 eV (13% of their mean distance from the gas's level): 12 were lower by 0.2 to 1.3 eV, and 14 higher by 0.2 to 1.0. So the fastest rate at 250 °C moved over a hundredfold on 17 of 75 faces. Both searches share their potentials and their rules for sites, and can miss the same path. These are calculated steps on ideal slabs, and no forecast of whether or where a film grows, even where the methods agree. A rule that we built on such steps called 22 of 50 published cases of selective deposition rightly (44%), where always saying “no selectivity” gets 25."], "members": [{"member": "BuSH [butanethiol]", "r²SCAN+rVV10": -0.46, "rev-vdW-DF2": -0.4, "optB88-vdW": -0.58}, {"member": "aniline", "r²SCAN+rVV10": -0.53, "rev-vdW-DF2": -0.45, "optB88-vdW": -0.64}], "agreement": {"margin": 0.1, "all methods": {"on_each_member's_sign": {"agree": 2, "disagree": 0}, "on_each_pair's_order": {"agree": 0, "disagree": 0, "too_close_to_tell": 1}}, "rev-vdW-DF2 against r²SCAN+rVV10": {"on_each_member's_sign": {"agree": 2, "disagree": 0}, "on_each_pair's_order": {"agree": 0, "disagree": 0, "too_close_to_tell": 1}, "mean_difference": 0.07, "mean_absolute_difference_as_percent_of_the_mean_size": 14.1, "mean_absolute_difference_in_changes_between_members_as_percent_of_their_mean_size": null}, "optB88-vdW against r²SCAN+rVV10": {"on_each_member's_sign": {"agree": 2, "disagree": 0}, "on_each_pair's_order": {"agree": 0, "disagree": 0, "too_close_to_tell": 1}, "mean_difference": -0.115, "mean_absolute_difference_as_percent_of_the_mean_size": 23.2, "mean_absolute_difference_in_changes_between_members_as_percent_of_their_mean_size": null}}}, {"quantity": "the energy of the fastest reaction's top on the full layer, from the reactants, in eV", "methods_and_checks": ["Plane-wave PAW DFT on slabs in the DFT code. Learned potentials proposed the structures, r²SCAN+rVV10 converged them, and any other method is a single point on those. Energies have no zero-point terms. Each member has the fastest of its searched reactions, by transition-state theory at 250 °C and 10 Pa, so the sort can change along the series. A product can fall back until its by-product leaves, or until a further step uses it up, which is assumed to take a second. An H atom that splits off an arriving molecule on a metal is assumed not to return. The layer is one packing in a small periodic cell, on an ideal slab, and a missing molecule repeats in every cell. A real layer has a range of gaps, and boundaries and dirt, and can spread aside to make room. A co-reactant can also change it, as by hydrolysing a silane's remaining ligands. So these numbers don't say whether a real film grows. No barrier in a layer has been checked against a measurement. Forty cases on layers were searched again, from another seed and with twice the effort. In r²SCAN+rVV10, 76 bound states moved by 0.06 eV on average (5% of the binding), and three were lower by 0.2 to 0.9 eV. 126 reactions' tops moved by 0.15 eV (13% of their mean distance from the gas's level): 12 were lower by 0.2 to 1.3 eV, and 14 higher by 0.2 to 1.0. So the fastest rate at 250 °C moved over a hundredfold on 17 of 75 faces. Both searches share their potentials and their rules for sites, and can miss the same path. These are calculated steps on ideal slabs, and no forecast of whether or where a film grows, even where the methods agree. A rule that we built on such steps called 22 of 50 published cases of selective deposition rightly (44%), where always saying “no selectivity” gets 25."], "members": [{"member": "BuSH [butanethiol]", "note": "TiI₄ → TiI₃* + I*. Its top is a constrained structure, and no saddle. The single point of the reaction's top lies 0.19 eV below the run that made its structure, so the two are probably in different electronic states. Somewhere on its path inhibitors have moved across the face, with no barrier calculated for that.", "r²SCAN+rVV10": 2.92, "rev-vdW-DF2": 3.34, "optB88-vdW": 3.06}, {"member": "aniline", "note": "[C₆H₆N]* + TiI₄ → I* + [C₆H₆N]TiI₃*, where the inhibitor's group is in square brackets. Its top is a constrained structure, and no saddle. Its product has no bond to the surface, and may desorb. Somewhere on its path other bonds changed too, or an inhibitor was pushed up.", "r²SCAN+rVV10": 1.61, "rev-vdW-DF2": 1.95, "optB88-vdW": 1.66}], "agreement": {"margin": 0.1, "all methods": {"on_each_member's_sign": {"agree": 2, "disagree": 0}, "on_each_pair's_order": {"agree": 1, "disagree": 0}}, "rev-vdW-DF2 against r²SCAN+rVV10": {"on_each_member's_sign": {"agree": 2, "disagree": 0}, "on_each_pair's_order": {"agree": 1, "disagree": 0}, "mean_difference": 0.38, "mean_absolute_difference_as_percent_of_the_mean_size": 16.8, "mean_absolute_difference_in_changes_between_members_as_percent_of_their_mean_size": 6.1}, "optB88-vdW against r²SCAN+rVV10": {"on_each_member's_sign": {"agree": 2, "disagree": 0}, "on_each_pair's_order": {"agree": 1, "disagree": 0}, "mean_difference": 0.095, "mean_absolute_difference_as_percent_of_the_mean_size": 4.2, "mean_absolute_difference_in_changes_between_members_as_percent_of_their_mean_size": 6.9}}}, {"quantity": "the whole precursor's adsorption energy on the layer with one molecule missing, in eV", "methods_and_checks": ["Plane-wave PAW DFT on slabs in the DFT code. Learned potentials proposed the structures, r²SCAN+rVV10 converged them, and any other method is a single point on those. Energies have no zero-point terms. Each member has the fastest of its searched reactions, by transition-state theory at 250 °C and 10 Pa, so the sort can change along the series. A product can fall back until its by-product leaves, or until a further step uses it up, which is assumed to take a second. An H atom that splits off an arriving molecule on a metal is assumed not to return. The layer is one packing in a small periodic cell, on an ideal slab, and a missing molecule repeats in every cell. A real layer has a range of gaps, and boundaries and dirt, and can spread aside to make room. A co-reactant can also change it, as by hydrolysing a silane's remaining ligands. So these numbers don't say whether a real film grows. No barrier in a layer has been checked against a measurement. Forty cases on layers were searched again, from another seed and with twice the effort. In r²SCAN+rVV10, 76 bound states moved by 0.06 eV on average (5% of the binding), and three were lower by 0.2 to 0.9 eV. 126 reactions' tops moved by 0.15 eV (13% of their mean distance from the gas's level): 12 were lower by 0.2 to 1.3 eV, and 14 higher by 0.2 to 1.0. So the fastest rate at 250 °C moved over a hundredfold on 17 of 75 faces. Both searches share their potentials and their rules for sites, and can miss the same path. These are calculated steps on ideal slabs, and no forecast of whether or where a film grows, even where the methods agree. A rule that we built on such steps called 22 of 50 published cases of selective deposition rightly (44%), where always saying “no selectivity” gets 25."], "members": [{"member": "BuSH [butanethiol]", "r²SCAN+rVV10": -0.6, "rev-vdW-DF2": -0.5, "optB88-vdW": -0.73}, {"member": "aniline", "r²SCAN+rVV10": -0.72, "rev-vdW-DF2": -0.6, "optB88-vdW": -0.84}], "agreement": {"margin": 0.1, "all methods": {"on_each_member's_sign": {"agree": 2, "disagree": 0}, "on_each_pair's_order": {"agree": 0, "disagree": 0, "too_close_to_tell": 1}}, "rev-vdW-DF2 against r²SCAN+rVV10": {"on_each_member's_sign": {"agree": 2, "disagree": 0}, "on_each_pair's_order": {"agree": 0, "disagree": 0, "too_close_to_tell": 1}, "mean_difference": 0.11, "mean_absolute_difference_as_percent_of_the_mean_size": 16.7, "mean_absolute_difference_in_changes_between_members_as_percent_of_their_mean_size": 16.7}, "optB88-vdW against r²SCAN+rVV10": {"on_each_member's_sign": {"agree": 2, "disagree": 0}, "on_each_pair's_order": {"agree": 1, "disagree": 0}, "mean_difference": -0.125, "mean_absolute_difference_as_percent_of_the_mean_size": 18.9, "mean_absolute_difference_in_changes_between_members_as_percent_of_their_mean_size": 8.3}}}, {"quantity": "the energy of the fastest reaction's top on the layer with one molecule missing, from the reactants, in eV", "methods_and_checks": ["Plane-wave PAW DFT on slabs in the DFT code. Learned potentials proposed the structures, r²SCAN+rVV10 converged them, and any other method is a single point on those. Energies have no zero-point terms. Each member has the fastest of its searched reactions, by transition-state theory at 250 °C and 10 Pa, so the sort can change along the series. A product can fall back until its by-product leaves, or until a further step uses it up, which is assumed to take a second. An H atom that splits off an arriving molecule on a metal is assumed not to return. The layer is one packing in a small periodic cell, on an ideal slab, and a missing molecule repeats in every cell. A real layer has a range of gaps, and boundaries and dirt, and can spread aside to make room. A co-reactant can also change it, as by hydrolysing a silane's remaining ligands. So these numbers don't say whether a real film grows. No barrier in a layer has been checked against a measurement. Forty cases on layers were searched again, from another seed and with twice the effort. In r²SCAN+rVV10, 76 bound states moved by 0.06 eV on average (5% of the binding), and three were lower by 0.2 to 0.9 eV. 126 reactions' tops moved by 0.15 eV (13% of their mean distance from the gas's level): 12 were lower by 0.2 to 1.3 eV, and 14 higher by 0.2 to 1.0. So the fastest rate at 250 °C moved over a hundredfold on 17 of 75 faces. Both searches share their potentials and their rules for sites, and can miss the same path. These are calculated steps on ideal slabs, and no forecast of whether or where a film grows, even where the methods agree. A rule that we built on such steps called 22 of 50 published cases of selective deposition rightly (44%), where always saying “no selectivity” gets 25."], "members": [{"member": "BuSH [butanethiol]", "note": "TiI₄ → TiI₃* + I*. Somewhere on its path inhibitors have moved across the face, with no barrier calculated for that.", "r²SCAN+rVV10": 0.45, "rev-vdW-DF2": 1.0, "optB88-vdW": 0.68}, {"member": "aniline", "note": "TiI₄ → TiI₃* + I*. Its top is a constrained structure, and no saddle.", "r²SCAN+rVV10": -0.1, "rev-vdW-DF2": 0.1, "optB88-vdW": -0.18}], "agreement": {"margin": 0.1, "all methods": {"on_each_member's_sign": {"agree": 1, "disagree": 0, "too_close_to_tell": 1}, "on_each_pair's_order": {"agree": 1, "disagree": 0}}, "rev-vdW-DF2 against r²SCAN+rVV10": {"on_each_member's_sign": {"agree": 1, "disagree": 0, "too_close_to_tell": 1}, "on_each_pair's_order": {"agree": 1, "disagree": 0}, "mean_difference": 0.375, "mean_absolute_difference_as_percent_of_the_mean_size": 136.4, "mean_absolute_difference_in_changes_between_members_as_percent_of_their_mean_size": 63.6}, "optB88-vdW against r²SCAN+rVV10": {"on_each_member's_sign": {"agree": 1, "disagree": 0, "too_close_to_tell": 1}, "on_each_pair's_order": {"agree": 1, "disagree": 0}, "mean_difference": 0.075, "mean_absolute_difference_as_percent_of_the_mean_size": 56.4, "mean_absolute_difference_in_changes_between_members_as_percent_of_their_mean_size": 56.4}}}]}